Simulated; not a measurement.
{"formula": "RbNa2Au3P2", "space_group": "R-3m", "property": "orbital make-up of the electronic states", "method": {"name": "r²SCAN, with Löwdin's projections of the states", "program": "our DFT code", "known_error": "In our tests on 61 crystals, our DFT code and VASP agreed within 0.05 eV on a centre and 1 point on a share nine times in ten, but another choice of orbitals often changes a share by 10 to 60% of itself, and typically moves a centre by 0.1 eV, or by 0.3 for an early metal's d and 0.7 for a metal's p."}, "notes": ["Our DFT code projects the states on free atoms' orbitals, made orthogonal by Löwdin's method, and our own script averages over energy, so counts and shares are approximate.", "A shell's centre is the mean energy of the middle 80% of its filled states, over all its element's atoms, and its marks are the means around their 10% and 90% points. Its count includes its share of the bonds, so a formally empty shell has one too.", "Energies are from the valence-band top, and states are counted down to −12 eV, or −17 for Rb 4p and P 3p. A shell may have gaps between its marks, so its centre is a mean and needn't be a level. Weight in a distant band can pull a mark far out, and the centre too.", "The shares of the highest filled and the lowest empty state are means over any states that are degenerate with them. Those within 0.3 eV can differ, since a flatter band nearby can outweigh that state.", "These states are calculated without spin–orbit coupling, which would split Au 5d and Rb 4p.", "The remaining notes are on the crystal's structure and ground state.", "With spin–orbit coupling a gap in r²SCAN is usually too narrow, so it needn't be nearer the real one than the gap without."], "caution": "Some of these results are doubtful; see the notes after them.", "values": {"filled_shells": {"Rb 4p": {"electrons_per_atom": 6.0, "centre_eV": -11.94, "lower_mark_eV": -12.1, "upper_mark_eV": -11.7}, "Au 5d": {"electrons_per_atom": 9.7, "centre_eV": -4.41, "lower_mark_eV": -5.9, "upper_mark_eV": -2.7}, "P 3p": {"electrons_per_atom": 4.2, "centre_eV": -2.62, "lower_mark_eV": -5.9, "upper_mark_eV": -0.7}}, "shares_within_0.3_eV_of_the_valence_band_top_percent": {"Au 5d": 38, "P 3p": 36, "the rest": 26}, "shares_within_0.3_eV_of_the_conduction_band_bottom_percent": {"P 3p": 7, "Au 5d": 4, "the rest": 90}, "shares_of_the_highest_filled_state_percent": {"Au 5d": 40, "P 3p": 34, "the rest": 25}, "shares_of_the_lowest_empty_state_percent": {"P 3p": 5, "Au 5d": 3, "the rest": 92}}, "structure": {"cell": {"a": 5.898, "c": 19.034}, "sites": [["Rb", "3a", 0, 0, 0], ["Na", "6c", 0, 0, 0.4125], ["Au", "9d", 0.5, 0, 0.5], ["P", "6c", 0, 0, 0.2567]], "relaxed_in": "r²SCAN", "starting_structure": "a guess, made by putting other elements into another crystal's structure, and relaxing or resizing it with learned potentials"}, "ground_state": {"method": "r²SCAN", "program": "our DFT code", "energy_above_hull_meV_per_atom": 13, "magnetic_order": "none"}, "notes_on_the_results": {"notes": ["The highest energy at which Rb 4p holds most of the states is −11.72 eV, with no empty range between that and the next filled states.", "The rest of the states lies in shells that aren't named, such as most elements' outer s, or in no orbital, as between the atoms. At the conduction-band bottom it is so large that the named shells are a poor description. Most metals' empty p shells aren't projected on, so their neighbours' counts and shares take in part of that weight.", "The remaining notes are on the crystal's structure and ground state.", "At its size, the gap in r²SCAN is typically 20 to 40% too narrow, by our tests, and can be under half the real one."]}, "run_times": {"this_property": ["Our DFT code, r²SCAN single point with density of states (8 atoms, 6×6×6 k-mesh, 11×11×11 k-mesh for the density of states): 8 s on 16 vCPUs (AMD EPYC)."]}}